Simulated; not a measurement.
{"series": "Whole layers on W(110)", "what_changes": "the metal", "about": "These values are gathered from the members' own records, and the series may have further members that aren't given here. A pair of members is compared in the methods that have both. The methods disagree on it if two put it in opposite orders, each by more than any stated margin, and it's otherwise too close to tell if one is within that margin. Signs are counted likewise. A percentage is null where the mean size is within the margin. Agreement between methods doesn't show that they're right.", "quantities": [{"quantity": "layer 1's energy per atom over the bulk metal, in eV", "methods_and_checks": ["Slab DFT in our DFT code, on pseudomorphic layers in the face's smallest cell, whose stacking r²SCAN+rVV10 chose and each method relaxed (VASP's values are single points). A negative first layer wets. This method missed our own mark against measurements. In r²SCAN+rVV10 the first layer's sign gave the observed growth in 29 of 35 pairs, and wrongly said 'wets' in 1 and 'does not wet' in 5, while guessing that metals alone are wetted gets 29. Most of the latter misses are cobalt's. Real growth needn't be in equilibrium, and no nitride or carbide was among those pairs. On twelve of their own faces, metals' layers, which should be zero, were within 0.04 eV of it (about 1% of their cohesive energies). The smallest cell can hold a layer that isn't stable. "], "members": [{"member": "Ag", "r²SCAN+rVV10": -0.32, "PBEsol": -0.38, "rev-vdW-DF2": -0.36, "RPBE": -0.35}, {"member": "Al", "r²SCAN+rVV10": -0.94, "PBEsol": -0.89, "rev-vdW-DF2": -0.88, "RPBE": -0.8}, {"member": "Au", "r²SCAN+rVV10": -0.58, "PBEsol": -0.64, "rev-vdW-DF2": -0.61, "RPBE": -0.61}, {"member": "Cu", "r²SCAN+rVV10": -0.25, "PBEsol": -0.27, "rev-vdW-DF2": -0.3, "RPBE": -0.34}, {"member": "Fe", "r²SCAN+rVV10": -0.17, "PBEsol": -0.07, "rev-vdW-DF2": -0.11, "RPBE": -0.19}, {"member": "Ir", "r²SCAN+rVV10": -0.58, "PBEsol": -0.54, "rev-vdW-DF2": -0.57, "RPBE": -0.64}, {"member": "Mo", "r²SCAN+rVV10": -0.21, "PBEsol": -0.18, "rev-vdW-DF2": -0.17, "RPBE": -0.19}, {"member": "Nb", "note": "Its own record lists doubts.", "r²SCAN+rVV10": -0.64, "PBEsol": -0.58, "rev-vdW-DF2": -0.55, "RPBE": -0.54}, {"member": "Ni", "note": "Its own record lists doubts.", "r²SCAN+rVV10": -0.32, "PBEsol": -0.4, "rev-vdW-DF2": -0.44, "RPBE": -0.47}, {"member": "Os", "note": "Its own record lists doubts.", "r²SCAN+rVV10": 0.12, "PBEsol": 0.16, "rev-vdW-DF2": 0.11, "RPBE": 0.06}, {"member": "Pd", "note": "Its own record lists doubts.", "r²SCAN+rVV10": -0.89, "PBEsol": -0.91, "rev-vdW-DF2": -0.9, "RPBE": -0.93}, {"member": "Pt", "note": "Its own record lists doubts.", "r²SCAN+rVV10": -1.05, "PBEsol": -1.03, "rev-vdW-DF2": -1.03, "RPBE": -1.07}, {"member": "Re", "r²SCAN+rVV10": -0.02, "PBEsol": 0.05, "rev-vdW-DF2": 0.04, "RPBE": 0.01}, {"member": "Rh", "r²SCAN+rVV10": -0.83, "PBEsol": -0.77, "rev-vdW-DF2": -0.78, "RPBE": -0.86}, {"member": "Ta", "r²SCAN+rVV10": -0.5, "PBEsol": -0.47, "rev-vdW-DF2": -0.45, "RPBE": -0.42}, {"member": "Ti", "r²SCAN+rVV10": -0.75, "PBEsol": -0.71, "rev-vdW-DF2": -0.69, "RPBE": -0.63}, {"member": "V", "note": "Its own record lists doubts.", "r²SCAN+rVV10": -0.38, "PBEsol": -0.32, "rev-vdW-DF2": -0.31, "RPBE": -0.33}, {"member": "Zn", "r²SCAN+rVV10": -0.82, "PBEsol": -0.76, "rev-vdW-DF2": -0.76, "RPBE": -0.74}], "agreement": {"margin": 0.04, "PBEsol against r²SCAN+rVV10": {"on_each_member's_sign": {"agree": 17, "disagree": 0, "too_close_to_tell": 1}, "on_each_pair's_order": {"agree": 143, "disagree": 3, "too_close_to_tell": 7}, "mean_difference": 0.0233, "mean_absolute_difference_as_percent_of_the_mean_size": 9.6, "mean_absolute_difference_in_changes_between_members_as_percent_of_their_mean_size": 14.2}, "rev-vdW-DF2 against r²SCAN+rVV10": {"on_each_member's_sign": {"agree": 17, "disagree": 0, "too_close_to_tell": 1}, "on_each_pair's_order": {"agree": 141, "disagree": 3, "too_close_to_tell": 9}, "mean_difference": 0.0206, "mean_absolute_difference_as_percent_of_the_mean_size": 9.5, "mean_absolute_difference_in_changes_between_members_as_percent_of_their_mean_size": 15.1}, "RPBE against r²SCAN+rVV10": {"on_each_member's_sign": {"agree": 17, "disagree": 0, "too_close_to_tell": 1}, "on_each_pair's_order": {"agree": 137, "disagree": 6, "too_close_to_tell": 10}, "mean_difference": 0.005, "mean_absolute_difference_as_percent_of_the_mean_size": 12.3, "mean_absolute_difference_in_changes_between_members_as_percent_of_their_mean_size": 22.9}}}, {"quantity": "layer 2's energy per atom over the bulk metal, in eV", "methods_and_checks": ["Slab DFT in our DFT code, on pseudomorphic layers in the face's smallest cell, whose stacking r²SCAN+rVV10 chose and each method relaxed (VASP's values are single points). A negative first layer wets. This method missed our own mark against measurements. In r²SCAN+rVV10 the first layer's sign gave the observed growth in 29 of 35 pairs, and wrongly said 'wets' in 1 and 'does not wet' in 5, while guessing that metals alone are wetted gets 29. Most of the latter misses are cobalt's. Real growth needn't be in equilibrium, and no nitride or carbide was among those pairs. On twelve of their own faces, metals' layers, which should be zero, were within 0.04 eV of it (about 1% of their cohesive energies). The smallest cell can hold a layer that isn't stable. "], "members": [{"member": "Ag", "r²SCAN+rVV10": -0.05, "PBEsol": -0.03, "rev-vdW-DF2": -0.03, "RPBE": 0.0}, {"member": "Al", "r²SCAN+rVV10": -0.19, "PBEsol": -0.16, "rev-vdW-DF2": -0.17, "RPBE": -0.17}, {"member": "Au", "r²SCAN+rVV10": -0.09, "PBEsol": -0.07, "rev-vdW-DF2": -0.07, "RPBE": -0.07}, {"member": "Cu", "r²SCAN+rVV10": 0.09, "PBEsol": 0.12, "rev-vdW-DF2": 0.07, "RPBE": 0.04}, {"member": "Fe", "r²SCAN+rVV10": 0.01, "PBEsol": 0.12, "rev-vdW-DF2": 0.07, "RPBE": 0.02}, {"member": "Ir", "r²SCAN+rVV10": 0.6, "PBEsol": 0.58, "rev-vdW-DF2": 0.55, "RPBE": 0.55}, {"member": "Mo", "r²SCAN+rVV10": -0.02, "PBEsol": -0.01, "rev-vdW-DF2": -0.01, "RPBE": -0.01}, {"member": "Nb", "note": "Its own record lists doubts.", "r²SCAN+rVV10": -0.08, "PBEsol": -0.08, "rev-vdW-DF2": -0.09, "RPBE": -0.07}, {"member": "Ni", "note": "Its own record lists doubts.", "r²SCAN+rVV10": 0.42, "PBEsol": 0.51, "rev-vdW-DF2": 0.45, "RPBE": 0.41}, {"member": "Os", "note": "Its own record lists doubts.", "r²SCAN+rVV10": 0.64, "PBEsol": 0.62, "rev-vdW-DF2": 0.6, "RPBE": 0.59}, {"member": "Pd", "note": "Its own record lists doubts.", "r²SCAN+rVV10": 0.01, "PBEsol": 0.03, "rev-vdW-DF2": 0.01, "RPBE": -0.01}, {"member": "Pt", "note": "Its own record lists doubts.", "r²SCAN+rVV10": 0.02, "PBEsol": 0.05, "rev-vdW-DF2": 0.03, "RPBE": 0.01}, {"member": "Re", "r²SCAN+rVV10": 0.19, "PBEsol": 0.21, "rev-vdW-DF2": 0.21, "RPBE": 0.19}, {"member": "Rh", "r²SCAN+rVV10": 0.46, "PBEsol": 0.56, "rev-vdW-DF2": 0.52, "RPBE": 0.47}, {"member": "Ta", "r²SCAN+rVV10": -0.04, "PBEsol": -0.06, "rev-vdW-DF2": -0.06, "RPBE": -0.03}, {"member": "Ti", "r²SCAN+rVV10": 0.04, "PBEsol": 0.07, "rev-vdW-DF2": 0.06, "RPBE": 0.09}, {"member": "V", "note": "Its own record lists doubts.", "r²SCAN+rVV10": -0.18, "PBEsol": -0.09, "rev-vdW-DF2": -0.1, "RPBE": -0.09}, {"member": "Zn", "r²SCAN+rVV10": 0.0, "PBEsol": -0.01, "rev-vdW-DF2": -0.04, "RPBE": -0.03}], "agreement": {"margin": 0.04, "PBEsol against r²SCAN+rVV10": {"on_each_member's_sign": {"agree": 10, "disagree": 0, "too_close_to_tell": 8}, "on_each_pair's_order": {"agree": 121, "disagree": 0, "too_close_to_tell": 32}, "mean_difference": 0.0294, "mean_absolute_difference_as_percent_of_the_mean_size": 21.4, "mean_absolute_difference_in_changes_between_members_as_percent_of_their_mean_size": 16.8}, "rev-vdW-DF2 against r²SCAN+rVV10": {"on_each_member's_sign": {"agree": 10, "disagree": 0, "too_close_to_tell": 8}, "on_each_pair's_order": {"agree": 117, "disagree": 0, "too_close_to_tell": 36}, "mean_difference": 0.00944, "mean_absolute_difference_as_percent_of_the_mean_size": 16.9, "mean_absolute_difference_in_changes_between_members_as_percent_of_their_mean_size": 15.0}, "RPBE against r²SCAN+rVV10": {"on_each_member's_sign": {"agree": 9, "disagree": 0, "too_close_to_tell": 9}, "on_each_pair's_order": {"agree": 113, "disagree": 1, "too_close_to_tell": 39}, "mean_difference": 0.00333, "mean_absolute_difference_as_percent_of_the_mean_size": 16.0, "mean_absolute_difference_in_changes_between_members_as_percent_of_their_mean_size": 15.2}}}, {"quantity": "the first layer buried under the substrate's top one, over lying on it, in eV per atom", "methods_and_checks": ["Slab DFT in our DFT code, on pseudomorphic layers in the face's smallest cell, whose stacking r²SCAN+rVV10 chose and each method relaxed (VASP's values are single points). A negative first layer wets. This method missed our own mark against measurements. In r²SCAN+rVV10 the first layer's sign gave the observed growth in 29 of 35 pairs, and wrongly said 'wets' in 1 and 'does not wet' in 5, while guessing that metals alone are wetted gets 29. Most of the latter misses are cobalt's. Real growth needn't be in equilibrium, and no nitride or carbide was among those pairs. On twelve of their own faces, metals' layers, which should be zero, were within 0.04 eV of it (about 1% of their cohesive energies). The smallest cell can hold a layer that isn't stable. "], "members": [{"member": "Ag", "r²SCAN+rVV10": 1.94, "PBEsol": 1.81, "rev-vdW-DF2": 1.8, "RPBE": 1.87}, {"member": "Al", "r²SCAN+rVV10": 1.13, "PBEsol": 1.06, "rev-vdW-DF2": 1.05, "RPBE": 0.97}, {"member": "Au", "r²SCAN+rVV10": 1.73, "PBEsol": 1.63, "rev-vdW-DF2": 1.63, "RPBE": 1.7}, {"member": "Cu", "r²SCAN+rVV10": 1.42, "PBEsol": 1.34, "rev-vdW-DF2": 1.35, "RPBE": 1.39, "r²SCAN+rVV10 in VASP": 1.43}, {"member": "Fe", "r²SCAN+rVV10": 0.72, "PBEsol": 0.52, "rev-vdW-DF2": 0.54, "RPBE": 0.62}, {"member": "Ir", "r²SCAN+rVV10": 0.71, "PBEsol": 0.63, "rev-vdW-DF2": 0.64, "RPBE": 0.71}, {"member": "Mo", "r²SCAN+rVV10": 0.19, "PBEsol": 0.15, "rev-vdW-DF2": 0.14, "RPBE": 0.16}, {"member": "Nb", "note": "Its own record lists doubts.", "r²SCAN+rVV10": 0.45, "PBEsol": 0.37, "rev-vdW-DF2": 0.34, "RPBE": 0.35}, {"member": "Ni", "note": "Its own record lists doubts.", "r²SCAN+rVV10": 0.97, "PBEsol": 0.9, "rev-vdW-DF2": 0.91, "RPBE": 0.98}, {"member": "Os", "note": "Its own record lists doubts.", "r²SCAN+rVV10": 0.59, "PBEsol": 0.52, "rev-vdW-DF2": 0.53, "RPBE": 0.58}, {"member": "Pd", "note": "Its own record lists doubts.", "r²SCAN+rVV10": 1.37, "PBEsol": 1.24, "rev-vdW-DF2": 1.24, "RPBE": 1.34}, {"member": "Pt", "note": "Its own record lists doubts.", "r²SCAN+rVV10": 1.03, "PBEsol": 0.95, "rev-vdW-DF2": 0.96, "RPBE": 1.04}, {"member": "Re", "r²SCAN+rVV10": 0.26, "PBEsol": 0.25, "rev-vdW-DF2": 0.26, "RPBE": 0.27}, {"member": "Rh", "r²SCAN+rVV10": 0.99, "PBEsol": 0.87, "rev-vdW-DF2": 0.87, "RPBE": 0.97}, {"member": "Ta", "r²SCAN+rVV10": 0.23, "PBEsol": 0.21, "rev-vdW-DF2": 0.19, "RPBE": 0.18}, {"member": "Ti", "r²SCAN+rVV10": 0.52, "PBEsol": 0.43, "rev-vdW-DF2": 0.39, "RPBE": 0.41}, {"member": "V", "note": "Its own record lists doubts.", "r²SCAN+rVV10": 0.06, "PBEsol": 0.03, "rev-vdW-DF2": 0.02, "RPBE": 0.04}, {"member": "Zn", "r²SCAN+rVV10": 1.7, "PBEsol": 1.6, "rev-vdW-DF2": 1.59, "RPBE": 1.6}], "agreement": {"margin": 0.04, "PBEsol against r²SCAN+rVV10": {"on_each_member's_sign": {"agree": 17, "disagree": 0, "too_close_to_tell": 1}, "on_each_pair's_order": {"agree": 146, "disagree": 0, "too_close_to_tell": 7}, "mean_difference": -0.0833, "mean_absolute_difference_as_percent_of_the_mean_size": 9.4, "mean_absolute_difference_in_changes_between_members_as_percent_of_their_mean_size": 7.4}, "rev-vdW-DF2 against r²SCAN+rVV10": {"on_each_member's_sign": {"agree": 17, "disagree": 0, "too_close_to_tell": 1}, "on_each_pair's_order": {"agree": 146, "disagree": 0, "too_close_to_tell": 7}, "mean_difference": -0.0867, "mean_absolute_difference_as_percent_of_the_mean_size": 9.7, "mean_absolute_difference_in_changes_between_members_as_percent_of_their_mean_size": 7.6}, "RPBE against r²SCAN+rVV10": {"on_each_member's_sign": {"agree": 17, "disagree": 0, "too_close_to_tell": 1}, "on_each_pair's_order": {"agree": 143, "disagree": 1, "too_close_to_tell": 9}, "mean_difference": -0.0461, "mean_absolute_difference_as_percent_of_the_mean_size": 5.6, "mean_absolute_difference_in_changes_between_members_as_percent_of_their_mean_size": 8.3}}}]}